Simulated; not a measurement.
{"formula": "Sr3ZrF10", "space_group": "Cmcm", "property": "orbital make-up of the electronic states", "method": {"name": "r²SCAN, with Löwdin's projections of the states", "program": "our DFT code", "known_error": "In our tests on 61 crystals, our DFT code and VASP agreed within 0.05 eV on a centre and 1 point on a share nine times in ten, but another choice of orbitals often changes a share by 10 to 60% of itself, and typically moves a centre by 0.1 eV, or by 0.3 for an early metal's d and 0.7 for a metal's p."}, "notes": ["Our DFT code projects the states on free atoms' orbitals, made orthogonal by Löwdin's method, and our own script averages over energy, so counts and shares are approximate.", "A shell's centre is the mean energy of the middle 80% of its filled states, over all its element's atoms, and its marks are the means around their 10% and 90% points. Its count includes its share of the bonds, so a formally empty shell has one too.", "What a shell has below the lowest energy that is counted, as in the 2s bands of N, O and F, is left out, so its count can be short.", "Energies are from the valence-band top, and states are counted down to −12 eV. A shell may have gaps between its marks, so its centre is a mean and needn't be a level. Weight in a distant band can pull a mark far out, and the centre too.", "The shares of the highest filled and the lowest empty state are means over any states that are degenerate with them. Those within 0.3 eV can differ, since a flatter band nearby can outweigh that state.", "The rest of the states lies in shells that aren't named, such as most elements' outer s, or in no orbital, as between the atoms. Most metals' empty p shells aren't projected on, so their neighbours' counts and shares take in part of that weight.", "The empty d shell of Sr is projected on for the shares, and not for the counts.", "The d shell of Sr is wide enough to take in part of the neighbours' states, so its weight in the filled states can be too high.", "The remaining notes are on the crystal's structure and ground state.", "The gap of a halide in r²SCAN is typically 25 to 35% too narrow, by our tests."], "values": {"filled_shells": {"Zr 4d": {"electrons_per_atom": 1.5, "centre_eV": -2.9, "lower_mark_eV": -3.3, "upper_mark_eV": -1.7}, "F 2p": {"electrons_per_atom": 5.7, "centre_eV": -1.43, "lower_mark_eV": -3.0, "upper_mark_eV": -0.4}}, "shares_within_0.3_eV_of_the_valence_band_top_percent": {"F 2p": 98, "Sr 4d": 1, "the rest": 1}, "shares_within_0.3_eV_of_the_conduction_band_bottom_percent": {"Zr 4d": 83, "F 2p": 12, "Sr 4d": 2, "the rest": 4}, "shares_of_the_highest_filled_state_percent": {"F 2p": 99, "Sr 4d": 1, "the rest": 1}, "shares_of_the_lowest_empty_state_percent": {"Zr 4d": 82, "F 2p": 10, "Sr 4d": 1, "the rest": 7}}, "structure": {"cell": {"a": 10.435, "b": 12.661, "c": 5.857}, "sites": [["Sr", "4c", 0, 0.1083, 0.25], ["Sr", "8g", 0.2162, 0.3911, 0.25], ["Zr", "4c", 0, 0.6822, 0.25], ["F", "8e", 0.1367, 0, 0], ["F", "8f", 0, 0.3989, 0.0486], ["F", "8g", 0.1693, 0.5924, 0.25], ["F", "16h", 0.1222, 0.2248, 0.5304]], "relaxed_in": "r²SCAN", "starting_structure": "a guess, made by putting other elements into another crystal's structure, and relaxing or resizing it with learned potentials"}, "ground_state": {"method": "r²SCAN", "program": "our DFT code", "energy_above_hull_meV_per_atom": 2, "magnetic_order": "none"}, "run_times": {"this_property": ["Our DFT code, r²SCAN single point with density of states, 2 runs (28 atoms, 45 k-points, 490-point k-mesh for the density of states): 41 to 45 s each on 16 vCPUs (AMD EPYC).", "Of these, the runs added for the analysis of the shells (methods run: r²SCAN) used 11 vCPU-minutes.", "Of these, the runs added for the analysis of the band edges (methods run: r²SCAN) used 12 vCPU-minutes.", "A calculation may also rest on runs that weren't added for it."]}}